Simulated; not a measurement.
{"formula": "V5GaGe2", "space_group": "I4/mcm", "property": "magnetic ground state among collinear orders", "method": {"name": "r²SCAN", "program": "dft", "known_error": "On metals of V to Ni other than oxides and halides in our tests, it told rightly whether a magnet has a net moment or is an antiferromagnet in 82 of 96, made strong magnets' net moments 14% too large on average, and gave moments to 13 of 22 that have no magnetic order. Its competing phases and elements may have used any of our builds. Put on one zero, their energies agreed within 0.13 meV per atom in nine of ten, but about one magnetic run in fifty ended in another state."}, "notes": ["The moments are spins alone, and a site's is that within a sphere whose radius is about 0.4 of its atom's shortest bond.", "A label such as V2 counts that element's sites, in the structure's order.", "Plain r²SCAN's moments in the antiferromagnetic metals that we tested were about right where the measured ones are large, but 1 to 2 μB too high where those are about 2 μB or less. Plain r²SCAN also gives moments, small or large, to many metals that have no magnetic order."], "caution": "Some of these results are doubtful; see the notes after them.", "values": {"magnetic_order": "antiferromagnetic", "kind_of_order_is_decided_in_this_method": true, "net_moment_μB_per_formula_unit": 0.0, "site_moments_μB": {"V2": [1.15, -1.15]}, "list_of_orders": [{"order": "the ground state's order (spins opposed in all of the V2–V2 pairs at 2.62 Å and all at 2.80 Å)", "energy_meV_per_magnetic_atom": -23}, {"order": "spins opposed in all of the V2–V2 pairs at 2.62 Å and none at 2.80 Å (0.3 μB on V)", "energy_meV_per_magnetic_atom": -2.1}, {"order": "parallel spins (0.1 μB on V)", "energy_meV_per_magnetic_atom": -1.2}, {"order": "spins opposed in none of the V2–V2 pairs at 2.62 Å and all at 2.80 Å (0.3 μB on V)", "energy_meV_per_magnetic_atom": -1.0}, {"order": "no moments", "energy_meV_per_magnetic_atom": 0}]}, "structure": {"cell": {"a": 9.616, "c": 4.817}, "sites": [["V", "4b", 0, 0.5, 0.25], ["V", "16k", 0.077, 0.2296, 0], ["Ga", "4a", 0, 0, 0.25], ["Ge", "8h", 0.1648, 0.6648, 0]], "relaxed_in": "r²SCAN", "starting_structure": "a guess, made by putting other elements into another crystal's structure, and relaxing or resizing it with learned potentials"}, "ground_state": {"method": "r²SCAN", "program": "dft", "energy_above_hull_meV_per_atom": 0}, "notes_on_the_results": {"notes": ["By their coarse meshes of k-points, the list's energies can be several meV off.", "Spins are opposed in all of the V2–V2 pairs at 2.63 Å and in all at 2.83 Å.", "This is the lowest state found from nine collinear starts. The list's distances and energies, per magnetic atom, are from rougher runs with fewer k-points, on the structure relaxed from parallel spins. With the two compared states relaxed and with the full k-points, this state lies 29 meV per magnetic atom below the state without moments. The atoms that count as magnetic here are 4/5 of the V."]}}